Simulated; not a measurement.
{"material": "amorphous Si₆₄Y₃₆ oxynitride with 7% N", "family": "silicate, aluminate and oxynitride glasses", "design": {"Al": 0, "Mg": 0, "Sr": 0, "La": 0, "Y": 36, "Sc": 0, "Ta": 0, "Ti": 0, "nitrogen": 7}, "nominal_atomic_percent": {"Si": 23.2, "Y": 13.05, "O": 59.28, "N": 4.46}, "method": "One small cell of this glass, which a learned potential quenched from the melt. r²SCAN in the DFT code relaxed the atoms without spin, in a cell whose volume the potential had set, and HSE06 was run on the result. A gap lies between a cell's highest filled and lowest empty levels at Γ, so tail and defect states count. The formation energy is from the elements' crystals and O₂ and N₂ molecules, with no correction. The quench is many orders of magnitude faster than any real melt's, and the glass has no hydrogen or pores, so a deposited film may be denser or lighter. This composition may crystallise, unmix or lose nitrogen when it is really melted.", "check_against_measurements": "None of these values has been checked against measurements.", "atoms_in_the_cell": {"N": 4, "O": 47, "Si": 19, "Y": 10}, "shows_crystalline_order": false, "formation_energy_ev_per_atom": -3.048, "r2scan_gap_ev": 4.295, "hse06_gap_ev": 5.259, "relaxation": {"converged": true, "steps": 5, "energy_change_ev": -0.083, "largest_force_left_ev_per_angstrom": 0.063}, "structure_from_the_learned_potential": {"cubic_cell_side_angstrom": 10.316, "positions_angstrom": {"N": [[9.624, 2.483, 0.107], [0.735, 4.875, 1.268], [5.979, 9.204, 9.456], [5.038, 4.531, 8.174]], "O": [[6.042, 2.229, 6.098], [2.738, 3.609, 7.165], [1.38, 1.947, 8.576], [0.606, 10.283, 10.295], [6.957, 7.171, 4.104], [0.009, 3.719, 6.993], [4.495, 0.451, 7.726], [3.031, 6.271, 7.418], [7.201, 1.072, 0.329], [6.786, 9.379, 6.815], [6.245, 7.106, 1.525], [2.955, 8.623, 5.49], [1.21, 7.973, 7.637], [2.541, 4.88, 3.648], [4.775, 3.252, 3.812], [9.949, 5.94, 9.257], [3.455, 8.568, 8.815], [0.181, 7.348, 1.016], [0.957, 6.803, 5.387], [7.724, 4.798, 1.978], [8.749, 1.035, 8.365], [2.013, 8.302, 2.955], [3.942, 0.626, 10.175], [9.146, 1.067, 5.689], [5.671, 9.87, 1.74], [7.178, 2.877, 8.902], [4.373, 5.075, 5.596], [5.004, 5.657, 3.078], [9.438, 7.875, 3.32], [9.085, 5.498, 4.185], [1.368, 1.753, 5.868], [8.792, 7.545, 5.922], [7.502, 3.432, 4.323], [8.227, 8.063, 8.581], [6.068, 1.107, 3.833], [5.981, 6.999, 7.638], [6.963, 5.65, 9.629], [7.71, 4.983, 7.145], [4.653, 8.158, 3.68], [0.564, 9.56, 5.793], [9.727, 3.267, 2.847], [1.517, 2.257, 1.074], [8.203, 9.118, 0.986], [2.162, 6.531, 9.818], [4.866, 3.035, 0.714], [0.398, 0.56, 3.504], [3.531, 0.152, 3.806]], "Si": [[6.115, 2.554, 4.5], [3.8, 4.874, 7.109], [0.727, 6.069, 0.13], [6.676, 8.377, 8.124], [4.046, 4.732, 4.069], [4.4, 9.845, 9.096], [0.31, 0.768, 5.064], [6.775, 9.807, 0.607], [1.464, 8.191, 5.99], [1.33, 2.772, 7.153], [3.204, 8.903, 3.834], [0.215, 3.305, 1.378], [5.743, 7.156, 3.04], [8.222, 1.877, 9.672], [8.488, 4.234, 3.26], [2.508, 7.338, 8.484], [6.451, 5.47, 8.088], [0.766, 1.532, 10.06], [8.542, 7.117, 4.397]], "Y": [[5.795, 4.894, 0.968], [0.034, 9.432, 1.919], [4.445, 1.244, 2.023], [9.03, 9.569, 7.124], [0.971, 6.273, 3.15], [8.165, 2.762, 6.832], [9.751, 5.924, 7.107], [5.168, 0.049, 5.654], [4.953, 2.412, 8.937], [8.304, 7.031, 0.357]]}}, "structure_relaxed_by_dft": {"cubic_cell_side_angstrom": 10.316, "positions_angstrom": {"N": [[9.611, 2.483, 0.108], [0.671, 4.905, 1.269], [5.988, 9.206, 9.438], [5.025, 4.54, 8.183]], "O": [[6.043, 2.216, 6.089], [2.717, 3.632, 7.157], [1.367, 1.966, 8.585], [0.649, 10.307, 10.314], [6.96, 7.168, 4.106], [10.308, 3.688, 6.99], [4.51, 0.435, 7.71], [3.022, 6.272, 7.422], [7.156, 1.091, 0.306], [6.816, 9.376, 6.808], [6.236, 7.133, 1.522], [2.961, 8.59, 5.5], [1.208, 7.97, 7.64], [2.555, 4.876, 3.632], [4.782, 3.264, 3.82], [9.948, 5.95, 9.241], [3.456, 8.567, 8.817], [0.178, 7.382, 0.993], [0.967, 6.773, 5.396], [7.695, 4.783, 1.978], [8.746, 1.043, 8.373], [2.022, 8.293, 2.965], [3.951, 0.622, 10.17], [9.168, 1.043, 5.701], [5.66, 9.858, 1.72], [7.187, 2.894, 8.886], [4.37, 5.082, 5.603], [5.005, 5.661, 3.077], [9.444, 7.872, 3.337], [9.075, 5.492, 4.179], [1.383, 1.725, 5.883], [8.793, 7.533, 5.936], [7.494, 3.43, 4.328], [8.236, 8.059, 8.586], [6.07, 1.119, 3.819], [5.986, 7.003, 7.632], [6.971, 5.656, 9.625], [7.693, 4.977, 7.142], [4.663, 8.152, 3.689], [0.569, 9.526, 5.772], [9.704, 3.26, 2.832], [1.499, 2.303, 1.062], [8.196, 9.143, 0.952], [2.16, 6.53, 9.831], [4.912, 3.013, 0.733], [0.429, 0.568, 3.509], [3.544, 0.135, 3.836]], "Si": [[6.113, 2.556, 4.496], [3.794, 4.879, 7.108], [0.706, 6.091, 0.122], [6.698, 8.374, 8.118], [4.052, 4.737, 4.066], [4.41, 9.843, 9.086], [0.329, 0.75, 5.067], [6.764, 9.822, 0.59], [1.466, 8.164, 5.991], [1.329, 2.761, 7.151], [3.212, 8.885, 3.856], [0.19, 3.32, 1.366], [5.75, 7.154, 3.042], [8.207, 1.886, 9.674], [8.469, 4.23, 3.257], [2.503, 7.346, 8.494], [6.44, 5.475, 8.095], [0.76, 1.552, 10.064], [8.541, 7.117, 4.404]], "Y": [[5.768, 4.916, 0.955], [0.03, 9.44, 1.923], [4.45, 1.231, 2.022], [9.063, 9.57, 7.149], [0.965, 6.28, 3.151], [8.166, 2.75, 6.842], [9.742, 5.895, 7.102], [5.2, 0.045, 5.645], [4.987, 2.398, 8.97], [8.293, 7.041, 0.374]]}}, "run_times": ["a learned potential's quench at 7 K/ps in LAMMPS, 4 melts to a run, 4 runs (400 atoms): 3,558 to 5,885 s each on 4 vCPUs (AMD EPYC).", "a learned potential's quench of 6 small cells in LAMMPS (80 atoms): 373 s on 4 vCPUs (AMD EPYC).", "r²SCAN relaxation, 6 runs (80 atoms): 33 to 110 s each on 16 vCPUs (Intel Xeon).", "r²SCAN single point, 6 runs (80 atoms): 7 to 18 s each on 16 vCPUs (Intel Xeon).", "HSE06 single point, 6 runs (80 atoms): 16 to 38 s each on 16 vCPUs (Intel Xeon)."]}